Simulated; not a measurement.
{"subject": "Diffusion of Cu in place of Si, with one Si vacancy, along the coincidence interface of tetragonal WSi2(110) with Ti-terminated TiN(111)", "series": ["Vacancies, alone or with a guest, diffusing along the coincidence interface of tetragonal WSi2(110) with Ti-terminated TiN(111), in which the moving element changes", "Diffusion of Cu in place of Si, with one Si vacancy, along interfaces of WSi2 (C11b), in which the liner or cap changes"], "method": "Plane-wave PAW r²SCAN, at a cutoff of 510 eV, with no spin–orbit coupling, zero-point energy, tunnelling or entropy. The periodic cell has 135 sites and one defect, 9.0 Å from its images. Its size is fixed, as are the atoms at its second interface, 13.6 Å away through the WSi2 and 9.6 Å on the other side. The perfect crystal's cell has 81 sites, and meshes that are about as dense. The perfect crystal's lowest form was also relaxed in r²SCAN in a cell of 432 sites. That changes its lowest energy by -0.75 eV in r²SCAN, -0.66 eV in PBEsol and -0.65 eV in RPBE, and the segregation energies count from there. The perfect crystal's barriers are still the smaller cell's. A learned potential proposed the defect's forms and the hops between them, some of several atoms at once, from 4.5 Å into the WSi2, where heights are negative, to 1.0 Å beyond the interface. The guest wasn't tried on the sites of the TiN or inside that, where it may lie lower. An optimiser of ours then relaxed on r²SCAN's forces the forms that might be lowest, and the forms and saddles of the lowest routes, aiming at 0.03 eV/Å, on 6 k-points and with a Gaussian smearing of 0.25 eV. Those runs had no spin. Hops in which atoms pass from site to site in a ring round the cell, or that take an antisite about half its width from the rest of the defect, were left out. Each relaxed hop was traced from end to end, in steps that move no atom by more than about 1 Å, so a short one may have no points but its ends and its top. No frequencies were calculated. Each energy is a single point on 35 k-points, with a search for lower electronic states, extrapolated from a smearing of 0.15 eV. There the program solves a few k-points and interpolates to the rest, and the search's trials take a coarser mesh. The other methods are such single points on r²SCAN's deciding structures, on 35 k-points, scaled to their own volume of WSi2: PBEsol (480 eV, lengths × 0.9988) and RPBE (480 eV, lengths × 1.011). Lengths, charges and moments are r²SCAN's. A route is a chain of hops that carries Cu on without end, at least partly along the named direction, and its migration barrier is its highest point over that defect's lowest form. A guest and its vacancy or extra atom travel together, within about half the cell's width, so routes on which they part are left out. Of the host's atoms only Si was sent from site to site, so forms and routes with antisites weren't sought, though any that turned up count. They could raise or lower the barrier. Each migration barrier counts from the lowest state in its own cell, so where the interface binds the mover it can have a higher one than the crystal and still carry more.", "known_errors": "In random cases without a gap, a second search, twice as hard and on another potential, changed the easiest direction's value by 0.03 eV on average (2% of the mean value), and by over 0.1 eV in 4 of 32, and the other direction's by 0.02 eV on average (1% of the mean value), and by over 0.1 eV in 3 of 32. In tests, mostly of metals' grain boundaries, a new search in a cell of about twice the area changed the easiest direction's value by 0.15 eV on average (8% of the mean value), and by over 0.1 eV in 7 of 12, and the other direction's by 0.13 eV on average (6% of the mean value), and by over 0.1 eV in 3 of 11. One ordered boundary or interface at 0 K isn't a real one, which is more disordered and has many routes. In MoSi2 and WSi2 a defect's energy can converge slowly with the cell's size. So a weak binding's sign may differ at a lower coverage. ", "lab_check": "This sort missed its lab check, of activation energies along wires' interfaces. Differences between liners or caps were off by 0.39 eV, or 128% of their measured size. Real liners and caps are often amorphous, and ours are crystals.", "clean_interface": {"method": "r²SCAN", "surface_cells_of_wire_and_partner": [4, 9], "angle_between_their_shortest_lattice_vectors_deg": 0.2, "wire_strain_percent": 0, "partner_principal_strains_percent": [1.2, 0.4], "wire_thickness_A": 13.6, "partner_thickness_A": 9.6, "wire_atoms_in_a_full_layer": 12, "wire_atoms_added_at_the_interface": 0, "wires_outer_layers": [{"atoms": 12, "spacing_from_the_partners_first_layer_A": 2.34}], "pairs_across_the_interface": {"Si-N": {"shortest_A": 3.49}, "Si-Ti": {"shortest_A": 2.46, "within_3.25_A": {"pairs_per_nm2": 19.7, "mean_A": 2.66}}, "W-N": {"shortest_A": 3.62}, "W-Ti": {"shortest_A": 2.55, "within_3.86_A": {"pairs_per_nm2": 26.8, "mean_A": 3.32}}}, "work_of_separation_J_m2": 4.49, "work_of_parting_one_layer_within_the_wire_J_m2": 4.3, "found_by": "learned potentials' searches over translations and the number of the wire's formula units, with the lowest forms relaxed in r²SCAN. The orientation and termination were chosen, and the interface was kept sharp."}, "in_the_perfect_crystal": [{"defect": "Cu in place of Si, with one Si vacancy", "searched": {"PET-MAD": {"starts": 42, "forms": 10, "paths": 7}, "r²SCAN": {"forms": 9, "paths": 2}}, "forms": [{"form": "A", "Cu": {"neighbours_A": {"Si": [2.52, 2.52, 2.52, 2.53, 2.59, 3.15, 3.15, 3.19, 3.19], "W": [2.62, 2.67, 2.7, 2.7, 2.7]}, "next_atom_beyond_those_A": 4.13, "Voronoi_volume_A3": 13.2, "from_the_nearest_Si_site_A": 0.05, "Bader_charge_e": -0.16}, "emptiest_Si_site_before_it_was_emptied": {"neighbours_A": {"Si": [2.58, 2.63, 2.63, 2.63, 2.63, 3.21, 3.21, 3.21, 3.21], "W": [2.61, 2.61, 2.61, 2.61, 2.61]}, "next_atom_beyond_those_A": 4.12, "Voronoi_volume_A3": 13.4}, "nearest_atom_to_that_site_now_A": 2.48, "Cu_to_that_A": 4.47, "over_the_lowest_form_eV": {"r²SCAN": 0.0}}, {"form": "B", "Cu": {"neighbours_A": {"Si": [2.51, 2.52, 2.52, 2.53, 2.61, 3.18, 3.18, 3.19, 3.19], "W": [2.63, 2.67, 2.69, 2.7, 2.7]}, "next_atom_beyond_those_A": 4.11, "Voronoi_volume_A3": 13.2, "from_the_nearest_Si_site_A": 0.06, "Bader_charge_e": -0.17}, "emptiest_Si_site_before_it_was_emptied": {"neighbours_A": {"Si": [2.58, 2.63, 2.63, 2.63, 2.63, 3.21, 3.21, 3.21, 3.21], "W": [2.61, 2.61, 2.61, 2.61, 2.61]}, "next_atom_beyond_those_A": 4.12, "Voronoi_volume_A3": 13.4}, "nearest_atom_to_that_site_now_A": 2.45, "Cu_to_that_A": 4.55, "over_the_lowest_form_eV": {"r²SCAN": 0.06}}, {"form": "C", "Cu": {"neighbours_A": {"Si": [2.45, 2.46, 2.56, 2.57], "W": [2.65, 2.68, 2.7, 2.7, 2.76]}, "next_atom_beyond_those_A": 3.07, "Voronoi_volume_A3": 14.6, "from_the_nearest_Si_site_A": 0.1, "Bader_charge_e": -0.13}, "emptiest_Si_site_before_it_was_emptied": {"neighbours_A": {"Si": [2.58, 2.63, 2.63, 2.63, 2.63, 3.21, 3.21, 3.21, 3.21], "W": [2.61, 2.61, 2.61, 2.61, 2.61]}, "next_atom_beyond_those_A": 4.12, "Voronoi_volume_A3": 13.4}, "nearest_atom_to_that_site_now_A": 2.46, "Cu_to_that_A": 2.54, "over_the_lowest_form_eV": {"r²SCAN": 0.06}}, {"form": "D", "Cu": {"neighbours_A": {"Si": [2.51, 2.51, 2.51, 2.52, 2.52, 3.17, 3.17, 3.18, 3.2], "W": [2.65, 2.68, 2.69, 2.69, 2.69]}, "next_atom_beyond_those_A": 4.11, "Voronoi_volume_A3": 13.1, "from_the_nearest_Si_site_A": 0.04, "Bader_charge_e": -0.18}, "emptiest_Si_site_before_it_was_emptied": {"neighbours_A": {"Si": [2.58, 2.63, 2.63, 2.63, 2.63, 3.21, 3.21, 3.21, 3.21], "W": [2.61, 2.61, 2.61, 2.61, 2.61]}, "next_atom_beyond_those_A": 4.12, "Voronoi_volume_A3": 13.4}, "nearest_atom_to_that_site_now_A": 2.44, "Cu_to_that_A": 4.15, "over_the_lowest_form_eV": {"r²SCAN": 0.06}}], "main_hops": [{"hop": 1, "between_forms": ["C", "C"], "atoms_that_move_A": [["Cu", 2.45]], "Cu_at_the_top": {"neighbours_A": {"W": [2.46, 2.46], "Si": [2.47, 2.47, 2.56, 2.56]}, "next_atom_beyond_those_A": 3.17, "Voronoi_volume_A3": 16.2, "Bader_charge_e": -0.02}, "top_over_its_two_ends_eV": {"r²SCAN": [0.51, 0.51]}, "top_over_the_lowest_form_eV": {"r²SCAN": 0.57}}], "lowest_route_in_any_direction": {"hops_in_a_repeat": 10, "repeat_A": 4.54, "highest_hop": 1, "migration_barrier_eV": {"r²SCAN": 0.57, "PBEsol": 0.65, "RPBE": 0.55}}}], "at_the_interface": [{"defect": "Cu in place of Si, with one Si vacancy", "searched": {"PET-MAD": {"starts": 178, "forms": 138, "paths": 232}, "r²SCAN": {"forms": 17, "paths": 9, "further_tops_looked_at": 6}}, "forms": [{"form": "A", "Cu": {"height_A": -1.01, "neighbours_A": {"Si": [2.56, 2.6, 2.61, 3.12], "W": [2.61, 2.61, 2.8, 2.88], "Ti": [2.62, 2.68]}, "next_atom_beyond_those_A": 3.24, "Voronoi_volume_A3": 15.5, "from_the_nearest_Si_site_A": 0.08, "Bader_charge_e": -0.48}, "emptiest_Si_site_before_it_was_emptied": {"height_A": -1.39, "neighbours_A": {"Ti": [2.46], "W": [2.46, 2.59, 2.64, 2.64], "Si": [2.47, 2.56, 2.56, 2.58, 3.05, 3.05]}, "next_atom_beyond_those_A": 3.96, "Voronoi_volume_A3": 13.0}, "nearest_atom_to_that_site_now_A": 2.27, "Cu_to_that_A": 2.54, "over_the_lowest_form_eV": {"r²SCAN": 0.0}}, {"form": "B", "Cu": {"height_A": -1.01, "neighbours_A": {"Si": [2.6, 2.62, 2.71, 2.71], "W": [2.62, 2.62, 2.65, 2.85], "Ti": [2.65, 2.65]}, "next_atom_beyond_those_A": 3.27, "Voronoi_volume_A3": 14.5, "from_the_nearest_Si_site_A": 0.13, "Bader_charge_e": -0.38}, "emptiest_Si_site_before_it_was_emptied": {"height_A": -1.39, "neighbours_A": {"Ti": [2.46], "W": [2.46, 2.59, 2.64, 2.64], "Si": [2.47, 2.56, 2.56, 2.58, 3.05, 3.05]}, "next_atom_beyond_those_A": 3.96, "Voronoi_volume_A3": 13.0}, "nearest_atom_to_that_site_now_A": 2.28, "Cu_to_that_A": 4.56, "over_the_lowest_form_eV": {"r²SCAN": 0.12}}, {"form": "C", "Cu": {"height_A": -0.96, "neighbours_A": {"Si": [2.51, 2.53, 2.68], "Ti": [2.63, 2.68], "W": [2.63, 2.71, 2.74, 2.84]}, "next_atom_beyond_those_A": 3.22, "Voronoi_volume_A3": 15.7, "from_the_nearest_Si_site_A": 0.21, "Bader_charge_e": -0.48}, "emptiest_Si_site_before_it_was_emptied": {"height_A": -1.09, "neighbours_A": {"W": [2.6, 2.6, 2.64, 2.68], "Si": [2.6, 2.65, 2.69, 2.69], "Ti": [2.7, 2.7]}, "next_atom_beyond_those_A": 3.25, "Voronoi_volume_A3": 14.3}, "nearest_atom_to_that_site_now_A": 2.44, "Cu_to_that_A": 2.55, "over_the_lowest_form_eV": {"r²SCAN": 1.19}}], "main_hops": [{"hop": 1, "between_forms": ["one that isn't listed", "one that isn't listed"], "atoms_that_move_A": [["Si", 2.63]], "Si_at_the_top": {"height_A": -1.82, "neighbours_A": {"Cu": [2.32], "W": [2.44, 2.45, 2.64], "Si": [2.47, 2.7]}, "next_atom_beyond_those_A": 3.03, "Voronoi_volume_A3": 16.2, "Bader_charge_e": -0.06}, "top_over_the_lowest_form_eV": {"r²SCAN": 1.75}}, {"hop": 2, "between_forms": ["B", "C"], "atoms_that_move_A": [["Cu", 2.5], ["Si", 2.21]], "Cu_at_the_top": {"height_A": -1.1, "neighbours_A": {"Si": [2.35, 2.57, 2.65, 2.91], "W": [2.41, 2.56, 2.97], "Ti": [2.6]}, "next_atom_beyond_those_A": 3.09, "Voronoi_volume_A3": 16.1, "Bader_charge_e": -0.42}, "top_over_its_two_ends_eV": {"r²SCAN": [1.69, 0.62]}, "top_over_the_lowest_form_eV": {"r²SCAN": 1.81}}], "lowest_route_along_[-111]": {"hops_in_a_repeat": 18, "repeat_A": {"[-111]": 4.57, "the normal to [-111]": 7.85}, "highest_hop": 2, "migration_barrier_eV": {"r²SCAN": 1.81, "PBEsol": 1.77, "RPBE": 1.68}}, "lowest_route_along_the_normal_to_[-111]": {"hops_in_a_repeat": 18, "repeat_A": {"[-111]": 4.57, "the normal to [-111]": 7.85}, "highest_hop": 2, "migration_barrier_eV": {"r²SCAN": 1.81, "PBEsol": 1.77, "RPBE": 1.68}}}], "result": {"in the perfect crystal": {"migration_barrier_eV": {"r²SCAN": 0.57, "PBEsol": 0.65, "RPBE": 0.55}}, "along [-111]": {"migration_barrier_eV": {"r²SCAN": 1.81, "PBEsol": 1.77, "RPBE": 1.68}}, "along the normal to [-111]": {"migration_barrier_eV": {"r²SCAN": 1.81, "PBEsol": 1.77, "RPBE": 1.68}}, "segregation_energy_eV_negative_if_bound": {"r²SCAN": -0.64, "PBEsol": -0.47, "RPBE": -0.47}, "easiest_top_over_the_lowest_state_in_the_perfect_crystal_eV": {"r²SCAN": 1.17, "PBEsol": 1.29, "RPBE": 1.21}, "easiest_direction_less_the_perfect_crystal_eV": {"r²SCAN": 1.24, "PBEsol": 1.12, "RPBE": 1.13}, "agreement": "The methods agree on the sign. In r²SCAN, PBEsol and RPBE the migration barrier is higher along the interface. They span 0.12 eV, or 10% of the largest.", "with_the_segregation_energy_counted": {"about": "That difference plus the segregation energy is the change in the activation energy of the flux that this defect carries, while it's dilute and in equilibrium with the perfect crystal. A strongly bound one soon fills its sites, and then gains less. Another defect may carry more.", "easiest_direction_less_the_perfect_crystal_eV": {"r²SCAN": 0.6, "PBEsol": 0.65, "RPBE": 0.66}, "agreement": "The methods agree on the sign. In r²SCAN, PBEsol and RPBE that flux has a higher activation energy along the interface. They span 0.06 eV, or 9% of the largest."}, "log10_rates": {"about": "The common logarithm of (kT/h) exp(−E/kT), per second, with that migration barrier as E. The prefactor is assumed, and entropies and correlation are left out, so it may be off by a few powers of ten. It's for a defect that is already there.", "at_100_C": {"easiest direction": {"r²SCAN": -11.6, "PBEsol": -11.0, "RPBE": -9.8, "spread": 1.8}, "perfect crystal": {"r²SCAN": 5.2, "PBEsol": 4.1, "RPBE": 5.5, "spread": 1.4}}, "at_400_C": {"easiest direction": {"r²SCAN": -0.4, "PBEsol": -0.1, "RPBE": 0.6, "spread": 1.0}, "perfect crystal": {"r²SCAN": 8.9, "PBEsol": 8.3, "RPBE": 9.0, "spread": 0.7}}}}, "structures": {"of": "Cu in place of Si, with one Si vacancy, at the interface, relaxed in r²SCAN", "cell_A": [[9.0291, 0.0, 0.0], [4.4596, 7.8509, 0.0], [1.1133, 0.648, 23.2139]], "interface_at_z_A": 11.61, "symbols": "W W W W N N N N N N N N N Ti Ti Ti Ti Ti Ti Ti Ti Ti Si Si Si Si Si Si Si Si W W W W W W W W W W W W W W W W W W W W Ti Ti Ti Ti Ti Ti Ti Ti Ti N N N N N N N N N Ti Ti Ti Ti Ti Ti Ti Ti Ti N N N N N N N N N Ti Ti Ti Ti Ti Ti Ti Ti Ti Si Si Si Si Si Si Si Si Si Si Si Si Si Si Si Si Si Si Si Si Si Si Si Si Si Si Si Si Si Si Si Si Si Si Si Si Si Si Cu", "lowest_form_A": [[2.15, 1.26, 22.36], [6.65, 1.26, 22.34], [4.37, 5.17, 22.34], [8.89, 5.18, 22.28], [10.4, 6.06, 18.76], [7.42, 0.82, 18.83], [8.9, 3.42, 18.77], [4.37, 6.05, 18.83], [1.39, 0.82, 18.82], [2.88, 3.44, 18.83], [7.36, 6.06, 18.77], [4.41, 0.82, 18.83], [5.9, 3.44, 18.82], [8.89, 5.18, 19.73], [10.36, 7.77, 19.97], [7.42, 2.59, 19.98], [11.87, 5.18, 19.97], [13.38, 7.79, 20.06], [10.4, 2.57, 19.94], [5.91, 5.18, 19.98], [7.37, 7.78, 19.94], [4.42, 2.57, 20.03], [4.37, 2.55, 22.5], [11.16, 3.83, 22.22], [8.94, 2.5, 22.19], [6.61, 3.85, 22.22], [6.58, 6.55, 22.19], [13.4, 7.81, 22.52], [11.2, 6.52, 22.19], [8.84, 7.82, 22.22], [6.63, 6.5, 1.35], [11.13, 6.49, 1.38], [4.41, 2.58, 1.38], [8.91, 2.58, 1.35], [7.76, 4.54, 3.62], [3.25, 4.54, 3.63], [5.53, 0.62, 3.63], [1.02, 0.62, 3.65], [8.89, 2.6, 5.9], [4.38, 2.59, 5.91], [11.13, 6.52, 5.9], [6.61, 6.51, 5.9], [1.02, 0.65, 8.14], [5.5, 0.64, 8.17], [3.23, 4.57, 8.18], [7.72, 4.56, 8.14], [6.69, 6.46, 10.42], [11.02, 6.48, 10.42], [4.29, 2.68, 10.45], [8.9, 2.71, 10.42], [4.43, 2.54, 12.99], [5.86, 5.17, 12.71], [7.37, 7.82, 12.73], [7.42, 2.56, 12.75], [8.9, 5.16, 12.7], [10.39, 7.78, 12.8], [10.45, 2.55, 12.72], [11.93, 5.17, 12.76], [13.42, 7.77, 12.59], [5.94, 1.68, 13.95], [7.4, 4.31, 13.87], [8.88, 6.91, 13.88], [8.93, 1.66, 13.87], [10.42, 4.3, 13.88], [11.92, 6.92, 13.88], [2.9, 1.68, 13.96], [4.4, 4.3, 13.96], [5.87, 6.92, 13.88], [4.42, 0.78, 15.15], [5.94, 3.44, 15.15], [7.39, 6.04, 15.06], [7.43, 0.81, 15.1], [8.92, 3.44, 15.06], [10.4, 6.03, 15.08], [1.4, 0.82, 15.09], [2.86, 3.44, 15.15], [4.38, 6.05, 15.1], [10.4, 7.79, 16.36], [7.42, 2.54, 16.36], [8.89, 5.17, 16.32], [13.4, 7.79, 16.35], [10.41, 2.54, 16.36], [11.92, 5.19, 16.36], [7.35, 7.79, 16.36], [4.4, 2.56, 16.4], [5.88, 5.19, 16.36], [8.89, 6.94, 17.56], [5.9, 1.69, 17.66], [7.38, 4.29, 17.56], [11.88, 6.92, 17.6], [8.92, 1.7, 17.59], [10.42, 4.3, 17.56], [5.88, 6.92, 17.6], [2.91, 1.69, 17.64], [4.39, 4.3, 17.65], [8.87, 7.81, 1.35], [2.13, 1.26, 1.41], [13.4, 7.82, 1.41], [6.66, 1.27, 1.35], [6.65, 3.89, 1.31], [4.38, 5.19, 1.35], [11.16, 3.88, 1.35], [8.88, 5.19, 1.3], [10.01, 5.86, 3.65], [7.73, 7.15, 3.64], [5.5, 5.85, 3.64], [12.25, 7.16, 3.65], [7.78, 1.94, 3.64], [5.51, 3.23, 3.65], [3.28, 1.94, 3.66], [10.01, 3.23, 3.64], [11.16, 3.9, 5.93], [8.86, 5.2, 5.9], [6.63, 3.9, 5.91], [4.36, 5.21, 5.94], [13.37, 7.83, 5.94], [6.65, 1.28, 5.95], [8.87, 7.83, 5.93], [2.13, 1.28, 5.95], [3.24, 1.94, 8.26], [10.01, 3.25, 8.19], [7.76, 1.91, 8.3], [5.49, 3.24, 8.26], [5.47, 5.91, 8.24], [12.26, 7.21, 8.32], [10.02, 5.88, 8.14], [7.73, 7.19, 8.2], [8.92, 7.94, 10.52], [1.89, 1.14, 10.54], [6.6, 3.82, 10.49], [4.32, 5.49, 10.51], [11.11, 3.95, 10.49], [8.88, 5.23, 10.22], [6.76, 1.22, 10.6]], "top_of_the_easiest_route_A": [[2.15, 1.26, 22.36], [6.65, 1.26, 22.34], [4.37, 5.17, 22.34], [8.89, 5.18, 22.28], [10.4, 6.06, 18.76], [7.42, 0.82, 18.83], [8.9, 3.42, 18.77], [4.37, 6.05, 18.83], [1.39, 0.82, 18.82], [2.88, 3.44, 18.83], [7.36, 6.06, 18.77], [4.41, 0.82, 18.83], [5.9, 3.44, 18.82], [8.89, 5.18, 19.73], [10.36, 7.77, 19.97], [7.42, 2.59, 19.98], [11.87, 5.18, 19.97], [13.38, 7.79, 20.06], [10.4, 2.57, 19.94], [5.91, 5.18, 19.98], [7.37, 7.78, 19.94], [4.42, 2.57, 20.03], [4.37, 2.55, 22.5], [11.16, 3.83, 22.22], [8.94, 2.5, 22.19], [6.61, 3.85, 22.22], [6.58, 6.55, 22.19], [13.4, 7.81, 22.52], [11.2, 6.52, 22.19], [8.84, 7.82, 22.22], [6.6, 6.51, 1.35], [11.1, 6.5, 1.38], [4.39, 2.59, 1.38], [8.88, 2.59, 1.35], [7.72, 4.57, 3.62], [3.2, 4.57, 3.63], [5.49, 0.64, 3.64], [0.97, 0.64, 3.64], [8.83, 2.62, 5.89], [4.32, 2.63, 5.92], [11.07, 6.55, 5.9], [6.54, 6.56, 5.9], [0.91, 0.69, 8.16], [5.43, 0.68, 8.17], [3.15, 4.62, 8.2], [7.68, 4.61, 8.07], [6.58, 6.56, 10.42], [10.97, 6.49, 10.42], [3.96, 2.68, 10.47], [8.85, 2.76, 10.44], [4.47, 2.54, 12.95], [5.91, 5.18, 12.69], [7.39, 7.83, 12.72], [7.51, 2.52, 12.81], [8.99, 5.14, 12.71], [10.44, 7.78, 12.76], [10.5, 2.57, 12.73], [11.96, 5.13, 12.78], [13.47, 7.75, 12.66], [5.98, 1.66, 13.94], [7.43, 4.29, 13.83], [8.92, 6.91, 13.86], [8.98, 1.65, 13.9], [10.46, 4.28, 13.91], [11.95, 6.91, 13.89], [2.94, 1.68, 13.96], [4.43, 4.3, 13.94], [5.91, 6.9, 13.89], [4.46, 0.77, 15.14], [5.96, 3.43, 15.13], [7.42, 6.03, 15.05], [7.46, 0.8, 15.11], [8.96, 3.44, 15.08], [10.42, 6.03, 15.08], [1.43, 0.81, 15.1], [2.9, 3.43, 15.15], [4.41, 6.03, 15.1], [10.42, 7.79, 16.36], [7.44, 2.54, 16.36], [8.91, 5.17, 16.32], [13.42, 7.78, 16.36], [10.44, 2.53, 16.36], [11.94, 5.18, 16.36], [7.38, 7.79, 16.35], [4.43, 2.56, 16.39], [5.9, 5.18, 16.35], [8.89, 6.94, 17.56], [5.91, 1.69, 17.66], [7.38, 4.29, 17.56], [11.89, 6.92, 17.61], [8.93, 1.69, 17.6], [10.43, 4.3, 17.56], [5.89, 6.92, 17.6], [2.92, 1.69, 17.64], [4.39, 4.3, 17.65], [8.85, 7.82, 1.35], [2.11, 1.27, 1.4], [13.38, 7.83, 1.41], [6.64, 1.28, 1.35], [6.63, 3.9, 1.3], [4.36, 5.2, 1.35], [11.13, 3.9, 1.35], [8.86, 5.2, 1.3], [9.97, 5.88, 3.64], [7.69, 7.18, 3.64], [5.46, 5.88, 3.64], [12.2, 7.18, 3.65], [7.74, 1.96, 3.63], [5.46, 3.26, 3.65], [3.23, 1.96, 3.66], [9.97, 3.26, 3.63], [11.1, 3.94, 5.92], [8.8, 5.24, 5.9], [6.56, 3.93, 5.9], [4.3, 5.23, 5.95], [13.31, 7.86, 5.92], [6.58, 1.32, 5.93], [8.8, 7.87, 5.94], [2.06, 1.31, 5.95], [3.14, 1.98, 8.23], [9.93, 3.29, 8.19], [7.66, 2.04, 8.22], [5.41, 3.31, 8.34], [5.42, 5.91, 8.27], [12.17, 7.2, 8.2], [9.91, 5.92, 8.16], [7.64, 7.23, 8.2], [8.87, 7.95, 10.52], [1.86, 1.2, 10.53], [7.93, 0.56, 10.36], [4.31, 5.37, 10.54], [10.95, 4.06, 10.52], [8.67, 5.29, 10.24], [6.34, 2.28, 10.5]]}, "run_times": ["search for forms and paths on the learned potential PET-MAD (134 atoms): 1,001 s on 16 vCPUs (Intel Xeon).", "r²SCAN relaxations of forms, paths and saddles in the DFT code, 8 runs (134 atoms): 15 to 137 s each on one H100.", "force constants on the learned potential PET-MAD, from which DFT's optimiser starts, 6 runs (134 atoms): 40 to 181 s each on 8 vCPUs (AMD EPYC, Intel Xeon).", "search for forms and paths on the learned potential PET-MAD, 9 runs (80 to 134 atoms): 2 to 143 s each on 8 vCPUs (AMD EPYC, Intel Xeon).", "r²SCAN single point, with a search for lower electronic states, in the DFT code, 7 runs (134 to 432 atoms): 40 to 92 s each on one H100.", "PBEsol stresses of the perfect crystal, for its lattice, in the DFT code (3 atoms): 22 s on 16 vCPUs (AMD EPYC).", "PBEsol single point, with a search for lower electronic states, in the DFT code, 4 runs (134 to 432 atoms): 24 to 33 s each on one H100.", "RPBE stresses of the perfect crystal, for its lattice, in the DFT code (3 atoms): 25 s on 16 vCPUs (AMD EPYC).", "RPBE single point, with a search for lower electronic states, in the DFT code, 4 runs (134 to 432 atoms): 24 to 37 s each on one H100.", "r²SCAN single point, with a search for lower electronic states, in the DFT code (135 atoms): 47 s on one H200.", "PBEsol single point, with a search for lower electronic states, in the DFT code (135 atoms): 23 s on one H200.", "RPBE single point, with a search for lower electronic states, in the DFT code (135 atoms): 27 s on one H200.", "r²SCAN relaxations of forms, paths and saddles in the DFT code, 7 runs (80 atoms): 196 to 569 s each on 8 vCPUs (AMD EPYC 9755).", "r²SCAN single point, with a search for lower electronic states, in the DFT code, 8 runs (80 to 81 atoms): 262 to 598 s each on 8 vCPUs (AMD EPYC, AMD EPYC 9755).", "PBEsol single point, with a search for lower electronic states, in the DFT code, 6 runs (80 to 81 atoms): 102 to 243 s each on 8 vCPUs (AMD EPYC, AMD EPYC 9755).", "RPBE single point, with a search for lower electronic states, in the DFT code, 6 runs (80 to 81 atoms): 181 to 335 s each on 8 vCPUs (AMD EPYC, AMD EPYC 9755, Intel Xeon Platinum 8259CL).", "r²SCAN relaxation (80 atoms): 77 s on 8 vCPUs (AMD EPYC 9755).", "r²SCAN relaxation (431 atoms): 18 s on one H100."]}